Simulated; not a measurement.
{"reaction": "IrCl(CO)3 + Si2H6 → IrH(CO)3 + SiH3SiH2Cl", "what": "Exchange of ligands in the gas: Cl on Ir changes places with H on the Si of Si2H6.", "about": "One reaction of two uncharged molecules in the gas. The first is a precursor for atomic layer or chemical vapour deposition, a fragment of one or the product of its earlier exchanges, and the other a co-reactant, etchant, by-product or radical that it may meet. Such reactions run where doses overlap, and are only analogues of those on a surface. The reaction was listed by rule, so the same pair may react faster in another way, and its molecules may never have been made. Each is taken as a monomer, though some, such as BH3 and many of Al's, dimerise. Formulas show which atoms are joined, and no multiple bonds.", "method": {"program": "PySCF 2.15.1, in Gaussian basis sets with density fitting. Elements beyond Kr have scalar-relativistic core potentials, and lighter ones no relativity.", "search": "The learned potential OrbMol-v2 searched each molecule's shapes, conformers and spins. It sought the path from random guesses with the bonds half made, and by drawing the free molecules together, and followed each saddle down on both sides. Isomers of one complex are taken to interconvert freely.", "structures": "The lowest few forms of each molecule and the lowest path's saddles were relaxed in ωB97X-D3(BJ), in def2-TZVP with def2-SVP on C and H. So were that path's intermediates, and the reactants' complex and the deepest one where the potential binds them by over 34 kJ/mol, in one whole spin. That functional also gave the harmonic vibrations (by finite differences), the dipoles, the Mayer bond orders and the Hirshfeld charges, whose free atoms are spherical, spin-restricted Hartree–Fock ones.", "energies": "Single points on those structures in def2-TZVPD, with no counterpoise correction. ωB97M-V is the main method, and each molecule has the spin that is lowest in it. Open shells are unrestricted, and so is a singlet saddle, pair's complex or molecule with a partly filled d shell, where ωB97X-D3(BJ) finds that lower. Those states were tested for stability only in that functional, from which the others start. The d⁰ molecules of Cr, Ru and Os were tested too, unless a doubt says otherwise, but are taken as open shells only where all four functionals prefer that by 8 kJ/mol or more, since exact exchange favours it. Other singlet molecules are restricted and untested. r²SCAN has no exact exchange, and usually puts barriers too low. Spin–orbit coupling is left out, but for the levels of free O, OH and halogen atoms, which are from separate first-order PBE0 runs in our DFT code.", "CCSD(T)": "On restricted Hartree–Fock orbitals with a frozen core, in def2-TZVPP, plus MP2's change on going to def2-QZVPP. It isn't extrapolated to a complete basis. Transition metals' outer s and p shells, and the d shells of Ga to Br and In to I, are correlated in these valence bases with no counterpoise correction, which overbinds their saddles and complexes (by up to 26 kJ/mol, or 39%, in a few tests in MP2).", "thermal_terms": "Ideal gases at 1 bar, of rigid rotors with unscaled harmonic vibrations, each in one conformer. The entropy of modes under about 100 cm⁻¹ is damped by Grimme's formula. All the methods share these terms.", "rates": "Transition-state theory from the free reactants over each saddle, with Eckart's tunnelling. That is in series with their meeting, as hard spheres 5 Å across, and with the products' parting, by detailed balance with such a meeting (or for a single product, with its falling apart at kT/h). They're forward rates, in the limit of high pressure, with any complex in a steady state. An error of 10 kJ/mol changes one eightfold at 300 °C. The shared entropies' error can be tenfold too, and isn't in the spread."}, "known_errors": ["Against measurements on small molecules, ωB97M-V missed three of our five marks. Its reaction enthalpies are off by 7 kJ/mol on average (8%) in 27 cases with no transition metal, which passed, and by 20 (24%) in 14 with one, which missed. Its 16 rates of abstraction are off threefold on average, which passed. Its 12 other rates are off twentyfold, and their changes between like cases by 106%, which missed. The worst are its only two of transition metals: Ti(NMe2)4 with NH3 is ten million times too slow, for no known reason, and Fe(CO)4 with H2, which changes spin, 20,000 times too fast. Its 20 activation energies are off by 7 kJ/mol (42%), which missed. In that order CCSD(T), which lacks that Ti case, is off by 6%, 16%, elevenfold, eightfold and 21%. Four more cases have no calculated rate. Nearly all the rates are of silanes and germanes, and none is of Mo, W, Ru, Rh or Ir, nor of an exchange between centres, a silylation, an addition to an oxo or a transfer of O.", "In 47 random cases with a rate, most of them small, a separate search from other random starts gave one over ten times higher in 1 (2%), by 300,000 times, and over ten times lower in 2.", "DFT refines only the potential's lowest saddle for a stage, unless that fails. "], "molecules": {"IrCl(CO)3": {"spin": "singlet", "reacting_bonds": ["Ir–Cl 2.33 Å, order 0.75"], "charges_e": ["Ir -0.00"], "dipole_D": 2.78, "symmetry_number": 2}, "Si2H6": {"spin": "singlet", "reacting_bonds": ["Si–H 1.49 Å, order 0.95"], "charges_e": ["Si +0.20"], "dipole_D": 0.0, "symmetry_number": 6}, "IrH(CO)3": {"spin": "singlet", "reacting_bonds": ["Ir–H 1.65 Å, order 0.78"], "charges_e": ["Ir -0.10"], "dipole_D": 0.53, "symmetry_number": 2}, "SiH3SiH2Cl": {"spin": "singlet", "reacting_bonds": ["Si–Cl 2.06 Å, order 1.11"], "charges_e": ["Si +0.25"], "dipole_D": 1.44, "symmetry_number": 1}}, "reaction_enthalpy_at_298_K_kJ_mol": {"ωB97M-V": -17.2, "PW6B95-D3(BJ)": -15.4, "PBE0-D3(BJ)": -18.1, "r²SCAN-D4": -16.8, "CCSD(T)": -11.8, "range": "6.3 kJ/mol, 40% of their mean size", "signs": "agree"}, "of_which_zero_point_kJ_mol": 0.1, "reaction_entropy_at_298_K_J_mol_K": 22.4, "ωB97M-V_reaction_free_energy_at_1_bar_kJ_mol": {"100 °C": -25.7, "200 °C": -28.0, "300 °C": -30.4, "400 °C": -32.8}, "paths": [{"whole_spin": "singlet", "tries": 128, "path": "The lowest found. A lower one may exist.", "stages": [{"imaginary_mode_cm-1": "156i", "enthalpy_over_the_free_reactants_at_298_K_kJ_mol": {"ωB97M-V": 22.2, "PW6B95-D3(BJ)": 29.3, "PBE0-D3(BJ)": 17.8, "r²SCAN-D4": 23.4, "CCSD(T)": 28.1, "range": "11.5 kJ/mol, 48% of their mean size", "signs": "agree"}, "of_which_zero_point_kJ_mol": 5.1, "entropy_at_298_K_J_mol_K": -173.2, "parting": ["Ir–Cl 2.43 Å, order 0.61", "Si–H 1.69 Å, order 0.61"], "forming": ["Ir–H 1.70 Å, order 0.37", "Si–Cl 3.11 Å, order 0.03"], "other_bonds_between_the_two": ["Ir–Si 2.68 Å, order 0.28"], "charge_on_the_first_reactants_atoms_e": 0.04, "structure_Å": "Ir 0.00 0.00 0.00; C -0.01 -1.36 -1.38; O -0.02 -2.19 -2.15; C -1.62 0.72 -0.67; O -2.57 1.19 -1.09; C -0.20 0.99 1.66; O -0.30 1.51 2.66; Cl 0.96 -1.72 1.42; Si 2.62 0.52 0.05; H 3.30 1.61 -0.71; H 2.70 0.92 1.48; H 1.19 0.99 -0.71; Si 3.62 -1.52 -0.45; H 2.69 -2.40 -1.20; H 4.79 -1.24 -1.33; H 4.11 -2.19 0.78"}, {"saddle_between": "an intermediate that of the reacting bonds has only the old Ir–Cl and the new Ir–H and the products' complex, by descents in DFT", "imaginary_mode_cm-1": "249i", "enthalpy_over_the_free_reactants_at_298_K_kJ_mol": {"ωB97M-V": 31.2, "PW6B95-D3(BJ)": 38.6, "PBE0-D3(BJ)": 27.6, "r²SCAN-D4": 30.8, "CCSD(T)": 40.6, "range": "13.0 kJ/mol, 39% of their mean size", "signs": "agree"}, "of_which_zero_point_kJ_mol": 5.4, "entropy_at_298_K_J_mol_K": -169.9, "parting": ["Ir–Cl 2.47 Å, order 0.37", "Si–H 3.01 Å, order 0.00"], "forming": ["Ir–H 1.62 Å, order 0.79", "Si–Cl 2.28 Å, order 0.76"], "other_bonds_between_the_two": ["Ir–Si 2.69 Å, order 0.34"], "charge_on_the_first_reactants_atoms_e": 0.08, "structure_Å": "Ir 0.00 0.00 0.00; C -0.82 1.10 1.43; O -1.31 1.75 2.21; C 1.15 -1.20 1.10; O 1.73 -2.00 1.68; C -1.60 -0.74 -0.61; O -2.57 -1.22 -0.98; Cl 1.58 1.82 -0.54; Si -0.15 0.67 -3.63; H -0.40 1.46 -4.87; H -1.12 -0.45 -3.58; H 1.23 0.13 -3.68; Si -0.34 2.01 -1.75; H 0.63 -0.80 -1.26; H -1.74 2.25 -1.29; H 0.07 3.40 -2.11"}], "lowest_complexes_found": [{"what": "an intermediate that of the reacting bonds has only the old Ir–Cl and the new Ir–H", "enthalpy_over_the_free_reactants_at_298_K_kJ_mol": {"ωB97M-V": -67.7, "PW6B95-D3(BJ)": -48.1, "PBE0-D3(BJ)": -61.7, "r²SCAN-D4": -55.4, "range": "19.6 kJ/mol, 34% of their mean size", "signs": "agree"}, "entropy_at_298_K_J_mol_K": -160.6, "parting": ["Ir–Cl 2.38 Å, order 0.68", "Si–H 2.65 Å, order 0.09"], "forming": ["Ir–H 1.61 Å, order 0.78", "Si–Cl 3.17 Å, order 0.08"], "other_bonds_between_the_two": ["Ir–Si 2.42 Å, order 0.69"], "charge_on_the_first_reactants_atoms_e": 0.14}]}], "rates": {"°C": [100, 200, 300, 400], "log10_rate_constant_cm3_per_molecule_and_s": {"ωB97M-V": [-19.8, -18.8, -18.1, -17.6], "PW6B95-D3(BJ)": [-20.8, -19.6, -18.8, -18.2], "PBE0-D3(BJ)": [-19.2, -18.4, -17.8, -17.3], "r²SCAN-D4": [-19.7, -18.7, -18.1, -17.6], "CCSD(T)": [-21.1, -19.8, -18.9, -18.3], "range": [1.9, 1.4, 1.1, 1.0]}, "ωB97M-V_log10_chance_per_collision": [-10.2, -9.3, -8.7, -8.2], "ωB97M-V_limited_at_300_°C_by": "a saddle", "ωB97M-V_tunnelling_factor_at_the_highest_saddle": [1.0, 1.0, 1.0, 1.0]}, "run_times": ["search over shapes, conformers and spins, with the learned potential OrbMol-v2, 4 runs (8 atoms): 12 to 33 s each on 4 vCPUs (AMD EPYC, Intel Xeon).", "ωB97X-D3(BJ) relaxations and vibrations, and single points in four functionals, in PySCF, 2 runs (8 atoms): 1,010 to 3,676 s each on 16 vCPUs (AMD EPYC, Intel Xeon).", "ωB97X-D3(BJ) relaxations and vibrations, and single points in four functionals, in PySCF, 2 runs (8 atoms): 60 to 114 s each on 4 vCPUs (AMD EPYC, Intel Xeon).", "search for a reaction's path, with the learned potential OrbMol-v2, 2 runs (16 atoms): 464 to 467 s each on 16 vCPUs (AMD EPYC).", "ωB97X-D3(BJ) saddle search and vibrations, and single points in four functionals, in PySCF, 2 runs (16 atoms): 1,136 to 3,176 s each on 16 vCPUs (AMD EPYC).", "ωB97X-D3(BJ) relaxation of a complex, its vibrations, and single points in four functionals, in PySCF (16 atoms): 2,095 s on 16 vCPUs (AMD EPYC).", "CCSD(T) in a triple-zeta basis, and MP2 in that and a quadruple-zeta one, in PySCF, 2 runs (16 atoms): 5,807 to 17,334 s each on 32 vCPUs (AMD EPYC).", "CCSD(T) in a triple-zeta basis, and MP2 in that and a quadruple-zeta one, in PySCF, 2 runs (8 atoms): 777 to 1,254 s each on 16 vCPUs (AMD EPYC, Intel Xeon).", "CCSD(T) in a triple-zeta basis, and MP2 in that and a quadruple-zeta one, in PySCF, 2 runs (8 atoms): 59 to 179 s each on 4 vCPUs (AMD EPYC)."]}